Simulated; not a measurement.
{"material": "Fm-3m Ca(110) on Cmc2₁ Bi₂SiO₅(110)", "family": "metals on semiconductors and insulators", "design": {"substrate": "Bi2SiO5", "film": "Ca", "fit": 1}, "method": "One abrupt interface between two stoichiometric slabs in vacuum, at 0 K, with the film strained to the substrate. Indices are on the axes of each space group's standard setting. Each crystal was relaxed beforehand in r²SCAN+rVV10 in VASP. The learned potential PET-MAD ranked its faces and endings, and with D3 chose the arrangement, and but for magnetic metals and some other magnets set the film's thinning and inner displacements and each slab's far face, which DFT holds as they are. r²SCAN+rVV10 in our DFT code (PAW, 480 eV, dipole correction) relaxed up to 6 Å on each side of the interface, and the same atoms of each slab alone, for up to three pairs of endings. The values are those of the pair with the highest work of separation less the cost of its two cuts, which is the potential's less what the bare slabs gain in DFT. Band edges are those of the unstrained bulk crystals in HSE06, plus any spin–orbit shift, lined up by the atoms' potentials in each slab's middle, and followed to the interface along any field there. The spin–orbit shifts of Bi₂SiO₅ are HSE06's own, on that build. They're how far the whole zone's edges move, against the mean potential, when the coupling is turned on.", "check_against_measurements": {"summary": "The barriers were compared with published measurements on 249 pairs, whatever face was measured and with a pair's two barriers related by its measured gap, and were 0.45 eV off for electrons and 0.53 for holes (root mean square), with the largest misses on wide gaps. Their differences between two substrates under one metal beat predicting none, though for electrons only narrowly without the gaps of over 5 eV, but those between two metals on one substrate didn't: they were 0.44 eV off against 0.38, though 70% of those measured at 0.2 eV or more had the right sign. The works were compared with those of 62 pairs, mostly from liquid drops on ceramics or glass and then raised by 28% (the median by which the solid metals' calculated surface energies exceed their liquids' measured surface tensions), and were 0.76 J/m² too high on average, most of all on nitrides, SiC and diamond, and their differences were worse than predicting none (1.04 against 0.54 J/m²). The dipole is unchecked. Where two metals' barriers were calculated to differ by 0.65 eV or more, the measured difference was typically a third of that, so a ranking of metals is the calculation's, and may not hold in real contacts. The 25 electron barriers that were calculated at 0.6 eV or less, with 1.5 eV or more for holes, were 0.5 eV too low on average. About a fifth of the library was added after this comparison: most of its magnets, ordered alloys and semimetals, every crystal of over 24 atoms, and those with Pr, Nd or a noble gas. Eleven electron barriers with those metals, seven of them Cr's, were then 0.77 eV off, or 0.43 without Cr on BN, which was 2.2 eV too low. Three more were stopped unfinished.", "properties": {"electron barrier": {"bar": "missed, with an error in a change of substrate of 0.63 eV, against a bar of 0.40 and 1.31 for predicting no change", "least_change_taken_as_resolved": "0.65 eV"}, "hole barrier": {"bar": "missed, with an error in a change of substrate of 0.80 eV, against a bar of 0.40 and 1.71 for predicting no change", "least_change_taken_as_resolved": "0.8 eV"}}, "failed": {"a barrier's change between two metals on one substrate": "an error of 0.44 eV, against a bar of 0.40 and 0.38 for predicting no change", "work of separation": "an error in a change of 1.04 J/m², against a bar of 0.45 and 0.54 for predicting no change"}}, "known_limit": "Against measurements of liquid metals on crystals with a gap, this method's works of separation did worse than predicting no change. They are those of ideal, clean faces, and can be many times the measured ones, above all on diamond, SiC and nitrides. Our DFT code often warns that a k-mesh, which is shifted off Γ, lacks the crystal's symmetry. For 107 bulk crystals with that warning, the HSE06 gaps were within 0.1 eV of VASP's. Its effect on the slabs is untested.", "warnings": ["Nothing tests how far the two crystals would react in time, or whether this interface could be grown. Other faces, endings or oxygen contents can give very different values."], "caution": "Some of these results are doubtful; see the notes after them.", "substrate": {"formula": "Bi2SiO5", "space_group": "Cmc2_1", "lattice_lengths_A": [15.134, 5.467, 5.31], "face": "(110)", "cells_in_the_ending": 1, "outer_planes_before_relaxing": "BiO, O₃ at 1.0 Å, Si at 1.4 Å, Bi at 1.7 Å", "on_the_relaxed_bare_face": "each element's outermost atom lies at a depth of 0.0 Å for Bi, 0.5 Å for O and 1.8 Å for Si", "hse06_gap_eV": 3.65, "r2scan_rvv10_gap_without_spin_orbit_coupling_eV": 3.26, "spin_orbit_coupling_included": true, "bare_ionisation_energy_eV": 5.96, "bare_electron_affinity_eV": 2.31}, "film": {"formula": "Ca", "space_group": "Fm-3m", "lattice_lengths_A": [5.555, 5.555, 5.555], "face": "(110)", "cells_in_the_ending": 1, "outer_planes_before_relaxing": "Ca, Ca at 2.0 Å", "note": "The lattice lengths are the unstrained crystal's, and the bare levels the strained film's.", "bare_work_function_eV": 2.93}, "fit": "2 cells of Ca(110) on 1 of Bi₂SiO₅(110), with [001] along [001], in 42.7 Å² and 76 atoms; the film is strained by +2.4% and −4.4% in the plane and +2.0% along its normal", "values": {"electron_barrier_eV": 0.19, "hole_barrier_eV": 3.46, "work_of_separation_J_per_m2": 3.61, "shortest_distance_across_A": 2.15, "interface_dipole_eV": 0.42}, "standard_errors": {}, "definitions": {"electron_barrier_eV": "The substrate's conduction edge less the Fermi level.", "hole_barrier_eV": "The Fermi level less the substrate's valence edge.", "work_of_separation_J_per_m2": "The energy to part the interface into two relaxed slabs, with the film still strained.", "shortest_distance_across_A": "The shortest distance between an atom of the substrate and one of the film.", "interface_dipole_eV": "How far joining raises the film's levels against the substrate's, from where a common vacuum level puts them."}, "search": ["the learned potential PET-MAD, with D3's dispersion, relaxed 32 placings, and has a work of separation of 2.78 J/m² for this one", "Bi₂SiO₅ ends, before relaxing and in one cell of its face, in BiO, O₃ at 1.0 Å, Si at 1.4 Å, Bi at 1.7 Å"], "other_endings": [], "bonding": "shortest distance across 2.15 Å (Ca–O, the film's atom first); contacts within 1.17 times their covalent radii and 0.7 Å of both atoms' shortest: Ca–O 14.0 per nm² at 2.15–2.41 Å, Ca–Si 2.3 per nm² at 2.84 Å, Ca–Bi 7.0 per nm² at 3.10–3.38 Å", "structure": {"cell_A": [[5.31, 0.0, 0.0], [0.0, 8.046, 0.0], [0.0, 0.0, 46.08]], "symbols": "Bi O O O O Si Bi O O Bi Si O O O O Bi Bi O O O O Si Bi O O Bi Si O O O O Bi Bi O O O O Si Bi O O Bi Si O O O O Bi Bi O O O O Si Bi O O Bi Si O O O O Bi Ca Ca Ca Ca Ca Ca Ca Ca Ca Ca Ca Ca", "substrate_atoms": 64, "positions_from_the_learned_potential_A": [[4.85, 4.35, 6.94], [3.32, 5.76, 7.43], [3.7, 2.76, 7.53], [0.66, 3.65, 8.54], [3.2, 0.24, 8.56], [3.05, 6.72, 8.7], [5.04, 1.54, 8.73], [1.51, 6.43, 9.27], [4.14, 6.16, 9.83], [2.44, 3.78, 10.05], [0.35, 6.21, 10.44], [0.7, 4.8, 11.12], [4.1, 2.15, 10.54], [1.43, 2.04, 10.73], [0.42, 7.44, 11.46], [2.65, 0.34, 11.61], [5.3, 2.79, 12.29], [3.05, 3.94, 12.36], [4.11, 1.1, 13.17], [1.45, 1.06, 13.27], [3.05, 6.56, 13.3], [2.94, 4.98, 13.59], [0.02, 7.51, 13.92], [1.52, 4.69, 14.39], [4.18, 4.6, 14.63], [2.68, 1.78, 15.09], [0.28, 4.31, 15.43], [0.39, 2.73, 15.71], [4.11, 0.18, 15.75], [1.45, 0.14, 15.85], [0.39, 5.34, 16.66], [2.68, 6.47, 16.79], [0.02, 0.96, 17.37], [3.05, 2.09, 17.5], [4.11, 7.29, 18.31], [1.45, 7.25, 18.41], [3.05, 4.7, 18.45], [2.94, 3.12, 18.73], [0.02, 5.65, 19.07], [1.52, 2.83, 19.53], [4.18, 2.74, 19.77], [2.68, 7.97, 20.24], [0.28, 2.45, 20.57], [0.39, 0.87, 20.86], [4.11, 6.37, 20.89], [1.45, 6.33, 20.99], [0.4, 3.47, 21.81], [2.64, 4.6, 21.96], [5.31, 7.22, 22.47], [3.11, 0.28, 22.7], [4.11, 5.45, 23.36], [1.55, 5.32, 23.72], [3.05, 2.82, 23.77], [3.0, 1.24, 23.99], [0.02, 3.83, 24.28], [1.62, 0.77, 24.8], [4.29, 0.74, 24.94], [2.95, 6.19, 25.29], [0.35, 1.01, 25.83], [0.36, 0.05, 27.14], [4.77, 5.24, 25.83], [2.28, 5.35, 27.16], [0.37, 2.5, 26.42], [3.07, 4.1, 28.96], [2.76, 2.32, 39.14], [0.11, 0.31, 37.2], [2.76, 2.32, 35.25], [0.12, 0.28, 33.26], [2.77, 2.28, 31.45], [0.32, 1.92, 28.51], [2.76, 6.34, 39.14], [0.11, 4.33, 37.2], [2.76, 6.34, 35.25], [0.09, 4.35, 33.23], [2.79, 6.38, 31.19], [0.26, 5.92, 27.71]], "relaxed_positions_A": [[4.85, 4.35, 6.94], [3.32, 5.76, 7.43], [3.7, 2.76, 7.53], [0.66, 3.65, 8.54], [3.2, 0.24, 8.56], [3.05, 6.72, 8.7], [5.04, 1.54, 8.73], [1.51, 6.43, 9.27], [4.14, 6.16, 9.83], [2.44, 3.78, 10.05], [0.35, 6.21, 10.44], [0.7, 4.8, 11.12], [4.1, 2.15, 10.54], [1.43, 2.04, 10.73], [0.42, 7.44, 11.46], [2.65, 0.34, 11.61], [5.3, 2.79, 12.29], [3.05, 3.94, 12.36], [4.11, 1.1, 13.17], [1.45, 1.06, 13.27], [3.05, 6.56, 13.3], [2.94, 4.98, 13.59], [0.02, 7.51, 13.92], [1.52, 4.69, 14.39], [4.18, 4.6, 14.63], [2.68, 1.78, 15.09], [0.28, 4.31, 15.43], [0.39, 2.73, 15.71], [4.11, 0.18, 15.75], [1.45, 0.14, 15.85], [0.39, 5.34, 16.66], [2.68, 6.47, 16.79], [0.02, 0.96, 17.37], [3.05, 2.09, 17.5], [4.11, 7.29, 18.31], [1.45, 7.25, 18.41], [3.05, 4.7, 18.45], [2.94, 3.12, 18.73], [0.02, 5.65, 19.07], [1.52, 2.83, 19.53], [4.18, 2.74, 19.77], [2.68, 7.97, 20.24], [0.28, 2.45, 20.57], [0.39, 0.87, 20.86], [4.11, 6.37, 20.89], [1.45, 6.33, 20.99], [0.38, 3.49, 21.8], [2.68, 4.63, 22.03], [5.32, 7.2, 22.47], [3.09, 0.23, 22.61], [4.22, 5.43, 23.35], [1.6, 5.3, 23.88], [3.05, 2.8, 23.61], [2.99, 1.23, 23.88], [0.01, 3.74, 24.2], [1.63, 0.77, 24.71], [4.32, 0.8, 24.78], [3.04, 6.24, 25.47], [0.35, 0.9, 25.74], [0.22, -0.3, 26.81], [4.5, 4.81, 25.87], [2.53, 5.85, 27.54], [0.42, 2.28, 26.56], [5.43, 4.3, 30.44], [2.78, 1.52, 39.06], [0.12, -0.49, 37.12], [2.77, 1.52, 35.17], [0.13, -0.52, 32.6], [2.79, 2.38, 31.23], [0.18, 1.37, 28.54], [2.78, 5.55, 39.06], [0.12, 3.53, 37.12], [2.77, 5.54, 35.17], [0.12, 3.59, 33.45], [2.8, 6.22, 29.68], [0.31, 5.58, 27.55]], "largest_force_eV_per_A": 0.037}, "notes_on_the_results": {"warnings": ["The joined cell has rearranged, moving an atom of Bi in Bi₂SiO₅ by 4.6 Å and an atom of Ca in Ca by 2.6 Å, and another search could end elsewhere.", "The crystals have begun to react or mix, and the values include that. These atoms have lost at least half of their shortest bonds to their own crystal, and are bonded to the other: 1 O of Bi₂SiO₅ (from Bi to Ca) and 1 Bi of Bi₂SiO₅ (from O to Ca).", "In the joined cell, through much of the slab of Ca, some distances between neighbours have changed by about 0.5 Å beyond any strain, so it may no longer have the structure that is named.", "The comparison with measurements had no search of the whole zone, and took every spin–orbit shift from r²SCAN, so it doesn't test how the edges of Bi₂SiO₅ are found here."]}, "run_times": ["structure search with the learned potential PET-MAD and D3 (76 atoms): 255 s on 16 vCPUs (Intel Xeon).", "r²SCAN+rVV10 potentials and edges of a bulk crystal in our DFT code (16 atoms): 6 s on 16 vCPUs (AMD EPYC).", "HSE06 band edges of a bulk crystal in our DFT code (16 atoms): 21 s on 16 vCPUs (AMD EPYC).", "r²SCAN+rVV10 relaxation of a slab in our DFT code, 2 runs (64 to 76 atoms): 43 to 490 s each on 16 vCPUs (AMD EPYC).", "r²SCAN+rVV10 single point of a slab in our DFT code, 2 runs (64 to 76 atoms): 100 to 130 s each on 16 vCPUs (AMD EPYC, Intel Xeon).", "r²SCAN+rVV10 relaxation of a slab in our DFT code (12 atoms): 45 s on 16 vCPUs (Intel Xeon).", "r²SCAN+rVV10 single point of a slab in our DFT code (12 atoms): 28 s on 16 vCPUs (AMD EPYC).", "HSE06 band edges of Bi₂SiO₅, at listed points and over the zone, in our DFT code (16 atoms): 19 s on 16 vCPUs (AMD EPYC).", "HSE06 band edges of Bi₂SiO₅ over the zone, without and with spin–orbit coupling, each started from r²SCAN, in our DFT code (16 atoms): 125 s on 16 vCPUs (Intel Xeon)."]}